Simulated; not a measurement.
{"series": "Adsorption of OH on wurtzite ZnO(10-10)", "what_changes": "how the surface is ended", "about": "These values are gathered from the members' own records, and the series may have further members that aren't given here. A pair of members is compared in the methods that have both. The methods disagree on it if two put it in opposite orders, each by more than any stated margin, and it's otherwise too close to tell if one is within that margin. Signs are counted likewise. A percentage is null where the mean size is within the margin. Agreement between methods doesn't show that they're right.", "quantities": [{"quantity": "adsorption energy, in eV", "methods_and_checks": ["Plane-wave PAW DFT, with one adsorbate in a periodic slab's cell. A learned potential proposed the poses, r²SCAN+rVV10 relaxed the best, and the other functionals took its lowest structure, which they relaxed again on metals and left as it was elsewhere, so another form may be lower in them. Each value is for the lowest structure found in which the adsorbate stays whole, counted from the clean slab and the free adsorbate, and is negative for binding. A member that reacted in every start, or in effect in its lowest structure, is missing. Reactions weren't searched for and no barrier was calculated, so a member with no remark on a lower product may be only metastable too. Members can also differ in their cell, as each one's coverage shows, and unlike surfaces in their slab's thickness and in how fully they're ended."], "members": [{"member": "bare wurtzite ZnO(10-10)", "note": "0.7 per nm²; O bonded to the surface's Zn at 1.99 Å; on a denser k-mesh than usual; this state may have a partly filled band, so its energy may depend more than usual on the coverage; its class is unchecked against measurements; its own record has a doubt", "r²SCAN+rVV10": -1.9, "rev-vdW-DF2": -2.1, "RPBE-D3": -1.96}, {"member": "fluorinated wurtzite ZnO(10-10), with 11.9 F per nm²", "note": "0.7 per nm²; O bonded to the surface's Zn at 2.01 Å, with 4 Zn–F and 1 Zn–O bonds of the slab opened, reaching below the outermost atoms; counted from a metastable form of the clean slab; its class is unchecked against measurements; its own record has a doubt", "r²SCAN+rVV10": -1.64, "rev-vdW-DF2": -1.67, "RPBE-D3": -1.46, "HSE06-D3": -0.6}, {"member": "hydroxylated wurtzite ZnO(10-10), with 3.0 terminal OH, 3.0 bridging OH and 3.0 H₂O per nm²", "note": "0.7 per nm²; O bonded to the surface's Zn at 2.02 Å; the search also met a lower product of a reaction, at -0.92 eV in r²SCAN+rVV10; that product may have a partly filled band, so its energy may depend more than usual on the coverage; its class is unchecked against measurements; its own record has a doubt", "r²SCAN+rVV10": -0.89, "rev-vdW-DF2": -1.06, "RPBE-D3": -0.87, "HSE06-D3": -0.01}], "agreement": {"margin": 0.05, "all methods": {"on_each_member's_sign": {"agree": 2, "disagree": 0, "too_close_to_tell": 1}, "on_each_pair's_order": {"agree": 3, "disagree": 0}}, "rev-vdW-DF2 against r²SCAN+rVV10": {"on_each_member's_sign": {"agree": 3, "disagree": 0}, "on_each_pair's_order": {"agree": 3, "disagree": 0}, "mean_difference": -0.133, "mean_absolute_difference_as_percent_of_the_mean_size": 9.0, "mean_absolute_difference_in_changes_between_members_as_percent_of_their_mean_size": 16.8}, "RPBE-D3 against r²SCAN+rVV10": {"on_each_member's_sign": {"agree": 3, "disagree": 0}, "on_each_pair's_order": {"agree": 3, "disagree": 0}, "mean_difference": 0.0467, "mean_absolute_difference_as_percent_of_the_mean_size": 5.9, "mean_absolute_difference_in_changes_between_members_as_percent_of_their_mean_size": 23.8}, "HSE06-D3 against r²SCAN+rVV10": {"on_each_member's_sign": {"agree": 1, "disagree": 0, "too_close_to_tell": 1}, "on_each_pair's_order": {"agree": 1, "disagree": 0}, "mean_difference": 0.96, "mean_absolute_difference_as_percent_of_the_mean_size": 75.9, "mean_absolute_difference_in_changes_between_members_as_percent_of_their_mean_size": 21.3}}}]}